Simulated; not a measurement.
{"formula": "Sc5Cu2Al4", "space_group": "Pbam", "property": "Bader charges", "method": {"name": "r²SCAN, with Bader's analysis of the density", "program": "our DFT code", "known_error": "In our tests on over 100 crystals, our DFT code's and VASP's mean charges of an element differed by 0.01 e in the median, and by about 0.3 e at most, in perchlorates, where our DFT code's match a calculation with all the electrons."}, "notes": ["Sites are numbered by element in the order of the structure's list, and are given only where an element's atoms differ by 0.05 e or more.", "A Bader charge is not an oxidation state: in a salt it's usually smaller, and in an alloy it also counts how the atoms share the space.", "Our own script averages the atoms' charges, and gives any maximum of the density on a bond between two like atoms of a non-metal or metalloid to those atoms.", "Electrons between the atoms, as in an electride, count as an atom's unless the density has a maximum there."], "values": {"mean_charges_e": {"Sc": 1.39, "Cu": -1.75, "Al": -0.87}, "charges_of_unlike_sites_e": {"Sc1": 1.29, "Sc2": 1.36, "Sc3": 1.48, "Al1": -0.67, "Al2": -1.07}, "mean_basin_volumes_Å3": {"Sc": 12.1, "Cu": 22.0, "Al": 23.9}}, "structure": {"cell": {"a": 7.371, "b": 16.61, "c": 3.265}, "sites": [["Sc", "2a", 0, 0, 0], ["Sc", "4g", 0.1246, 0.423, 0], ["Sc", "4g", 0.2344, 0.218, 0], ["Cu", "4h", 0.0236, 0.305, 0.5], ["Al", "4h", 0.0786, 0.8484, 0.5], ["Al", "4h", 0.2087, 0.5717, 0.5]], "relaxed_in": "r²SCAN", "starting_structure": "a guess, made by putting other elements into another crystal's structure, and relaxing or resizing it with learned potentials"}, "ground_state": {"method": "r²SCAN", "program": "our DFT code", "energy_above_hull_meV_per_atom": 0, "magnetic_order": "none"}, "run_times": {"this_property": ["Our DFT code, r²SCAN single point with Bader charges (22 atoms, 220 k-points): 28 s on 16 vCPUs (AMD EPYC)."]}}